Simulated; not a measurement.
{"property": "nucleation of a metal on a surface: a small cluster, flat against heaped", "metal": "Cu", "atoms": 5, "substrate": "α-cristobalite SiO₂(101) with 4.9 Si–CH₃ per nm²", "series": ["Cu clusters on α-cristobalite SiO₂(101) with 4.9 Si–CH₃ per nm², by the number of atoms", "Clusters of 5 atoms on α-cristobalite SiO₂(101) with 4.9 Si–CH₃ per nm², by the metal", "Clusters of 5 Cu atoms, by the substrate"], "slab": "The slab was cut from the bulk crystal, with two sheets of tetrahedra. Its lowest layers are held at the bulk's places, and their cut bonds are capped with H. Its top was annealed with the learned potential PET-MAD-S 1.6, and r²SCAN+rVV10 then chose among several forms. Its cell has 128 atoms.", "method": "Plane-wave PAW DFT, with a dipole correction, a 2×2 k-mesh and 0.03 eV of Gaussian smearing, from which the energies are extrapolated to none. r²SCAN+rVV10 (cutoff 570 eV) chose the structures. PBEsol (510 eV) and rev-vdW-DF2 (510 eV) relaxed those again wherever they give a value, with no wider search. All are on r²SCAN+rVV10's lattice. In the DFT code each final energy had a search for lower electronic states with collinear spins, which doesn't try every magnetic order. There is no spin–orbit, zero-point or thermal term, and no vibrations were calculated. The free atom is in each method's lowest state, which needn't be the real atom's.", "search": "The learned potentials PET-MAD-S v1.6.0 and PET-OMat-S v1.0.0 (with D3) and a third one relaxed 582 random, grown and altered starts, some of them as deep as the lone adatom, and any that split or came within 4.3 Å of its periodic image was dropped. r²SCAN+rVV10 at 450 eV on a 1×1 k-mesh shifted off Γ began to relax 26 of their low structures, and went on with 11, of which 2 had the full settings. A potential also chose some of the relaxations' steps, but every structure here ends on DFT's own forces (at most 0.06 eV/Å, or 0.08 in the other relaxed methods).", "definitions": "A cluster is heaped if an atom sits on top of others, or stands over 1.2 Å above one and clearly further from the slab, so an upright one counts. Any other is called flat, and can be tilted, puckered or even three-dimensional. Either may be a saddle. One under which a bond of the slab has parted counts apart, as reacted. Reactions, alloying and defects weren't searched for. But for their difference, the energies are of the lower of flat and heaped, and a positive binding is a gain.", "known_errors": "This method missed our own marks against measurements. In r²SCAN+rVV10, dimers' binding on metals had a median error of 47% (0.09 eV; always guessing the measured median gives 34%), too strong in 6 of 14, with the right sign in 10 of 11 changes over 0.1 eV. Lone atoms' binding, nearly all on metals, had a median error of 26% (0.53 eV; always guessing the measured median gives 15%), too strong in 21 of 26, with the right sign in 48 of 62 changes over 0.1 eV. Whether the flat cluster of six is the lower gave the observed wetting in 50 of 59 pairs, and wrongly said 'wets' in 9 and 'does not wet' in 0, while guessing that metals alone are wetted gets 50. No nitride, silica or passivated face was among these. A search of twice the effort from another seed, on 25 random pairs of this sort, ended over 0.1 eV lower for 8 of 129 structures and as much higher for 1 (by at most 1.2 eV, or 11% of that one's binding against free atoms). It found 6 forms that the first hadn't, and missed 3. With a denser mesh (and a metal one layer thicker) or a wider sheet, the binding per atom of 12 clusters of four against free atoms moved by at most 0.09 eV (2%). Heaped less flat moved by at most 0.11 eV (10% of its mean size), but for one case whose new search missed the lowest heap, by 2.0 eV.", "energies_eV": {"binding per atom, against lone adatoms": {"r²SCAN+rVV10": 1.63, "PBEsol": 1.75, "rev-vdW-DF2": 1.58}, "binding of the last atom, against a lone adatom": {"r²SCAN+rVV10": 1.94, "PBEsol": 2.07, "rev-vdW-DF2": 1.84}, "energy per atom over the bulk metal": {"r²SCAN+rVV10": 2.02, "PBEsol": 1.98, "rev-vdW-DF2": 1.76}, "binding per atom, against free atoms": {"r²SCAN+rVV10": 2.12, "PBEsol": 2.1, "rev-vdW-DF2": 1.84}, "binding against two clusters, of 3 and 2 atoms": {"r²SCAN+rVV10": 2.08, "PBEsol": 2.07, "rev-vdW-DF2": 1.68}}, "agreement_on_the_sign": {"binding per atom, against lone adatoms": "all 3 methods agree"}, "forms_not_found": {"flat": "Of the flat structures that r²SCAN+rVV10 followed, 11 became heaped."}, "structures_in_r²SCAN+rVV10": {"surface_cell_ang": [[12.86, 0.0], [-2.05, 12.69]], "heaped": {"shape": "planar", "raised_atoms": 3, "distances_between_neighbours_ang": [2.29, 2.3, 2.3, 2.31, 2.34, 2.37, 2.38], "each_atom's_nearest_in_the_slab_ang": ["H 2.85, H 2.98", "H 2.60", "O 2.14", "H 3.41", "O 2.13"], "heights_over_the_clean_slab's_highest_atom_but_H_ang": [1.97, 1.81, 0.07, 3.55, -0.12], "largest_move_of_a_slab_atom_but_H_ang": 0.35, "bader_charge_e": 0.04, "atoms'_Hirshfeld_moments_muB": [0.2, 0.2, 0.1, 0.2, 0.1], "moment_of_the_cell_muB": 1.0, "highest_filled_and_lowest_empty_level_on_the_mesh_from_the_vacuum_eV": [-3.96, -3.21], "binding_within_the_cluster_lifted_off_and_frozen_eV": 9.28, "binding_of_that_frozen_cluster_to_the_slab_eV": 1.3, "distance_to_its_periodic_image_ang": 9.7, "atoms_from_its_middle_ang": ["Cu 1.53 -0.60 0.51", "Cu -0.61 0.35 0.35", "Cu 0.15 -0.95 -1.39", "Cu 0.78 0.90 2.10", "Cu -1.85 0.30 -1.57"], "nearest_slab_atoms_ang": ["O -3.10 0.96 -3.17", "O 0.53 -2.09 -3.16", "H -3.85 -1.12 -1.12", "H -1.21 -3.07 -0.76", "H 1.02 1.59 -1.24", "Si -0.76 -3.12 -3.18", "H 3.49 -0.51 -1.73", "O -0.70 1.17 -4.22", "C -4.73 -0.58 -1.48", "H -0.10 2.81 -1.81", "O 1.68 0.19 -3.79", "C -0.93 -3.83 -1.50", "Si -2.18 1.80 -4.25", "Si -4.48 0.05 -3.19", "H -4.92 0.24 -0.78", "Si 1.53 -1.35 -4.24", "O -2.07 -2.27 -3.63", "H 0.02 -4.27 -1.18"]}}, "lone_adatom": {"binding_against_the_free_atom_eV": {"r²SCAN+rVV10": 0.48, "PBEsol": 0.35, "rev-vdW-DF2": 0.26}, "in_r²SCAN+rVV10": {"each_atom's_nearest_in_the_slab_ang": ["O 2.10"], "heights_over_the_clean_slab's_highest_atom_but_H_ang": [0.25], "largest_move_of_a_slab_atom_but_H_ang": 0.11, "bader_charge_e": 0.03, "atoms'_Hirshfeld_moments_muB": [0.8], "moment_of_the_cell_muB": 1.0, "highest_filled_and_lowest_empty_level_on_the_mesh_from_the_vacuum_eV": [-3.98, -2.46]}}, "free_atom's_unpaired_electrons": {"r²SCAN+rVV10": 1.0, "PBEsol": 1.0, "rev-vdW-DF2": 1.0, "HSE06+D3(BJ)": 1.0}, "bulk_metal_cohesive_energy_eV": {"r²SCAN+rVV10": 4.14, "PBEsol": 4.08, "rev-vdW-DF2": 3.6}, "clean_slab_in_r²SCAN+rVV10": {"band_edges_from_the_vacuum_on_a_2x2_mesh_through_Gamma_eV": [-7.33, -0.64]}, "other_runs": "Those of the lone adatom, the clean slab and the other references are in this pair's record of two atoms, and each smaller cluster's in its own.", "run_times": ["relaxations with a learned potential, and not DFT, 5 runs (133 atoms): 1 to 27 s each on one shared H100.", "search for a cluster's structures on the learned potential PET-MAD-S v1.6.0 (133 atoms): 825 s on 8 vCPUs (Intel Xeon).", "search for a cluster's structures on the learned potential PET-OMat-S v1.0.0 (133 atoms): 696 s on 8 vCPUs (Intel Xeon).", "r²SCAN+rVV10 points of a first look at a cluster, in the DFT code, 11 runs (133 atoms): 101 to 520 s each on 8 vCPUs (AMD EPYC, AMD EPYC 9755, Intel Xeon).", "r²SCAN+rVV10 points of a first look at a cluster (first steps chosen on PET-MAD-S v1.6.0, corrected to them), in the DFT code, 8 runs (133 atoms): 186 to 315 s each on 8 vCPUs (AMD EPYC, AMD EPYC 9755, Intel Xeon).", "r²SCAN+rVV10 points of a first look at a cluster (first steps chosen on PET-OMat-S v1.0.0, corrected to them), in the DFT code, 7 runs (133 atoms): 163 to 652 s each on 8 vCPUs (AMD EPYC, AMD EPYC 9755, Intel Xeon).", "r²SCAN+rVV10 points that relax a cluster, in the DFT code, 5 runs (133 atoms): 265 to 2,421 s each on 8 vCPUs (AMD EPYC 9755, Intel Xeon).", "r²SCAN+rVV10 points that relax a cluster (first steps chosen on PET-MAD-S v1.6.0, corrected to them), in the DFT code, 4 runs (133 atoms): 267 to 404 s each on 8 vCPUs (AMD EPYC, Intel Xeon).", "r²SCAN+rVV10 points that relax a cluster (first steps chosen on PET-OMat-S v1.0.0, corrected to them), in the DFT code, 2 runs (133 atoms): 226 to 524 s each on 8 vCPUs (AMD EPYC).", "r²SCAN+rVV10 points that relax a cluster, with the search for lower states, in the DFT code (133 atoms): 485 s on 16 vCPUs (AMD EPYC).", "r²SCAN+rVV10 points that relax a cluster, with the search for lower states (first steps chosen on PET-MAD-S v1.6.0, corrected to them), in the DFT code (133 atoms): 595 s on 16 vCPUs (AMD EPYC 9755).", "search for a cluster's structures at the lone adatom's depth, on the learned potential PET-MAD-S v1.6.0 (133 atoms): 268 s on 16 vCPUs (Intel Xeon).", "search for a cluster's structures at the lone adatom's depth, on the learned potential PET-OMat-S v1.0.0 (133 atoms): 241 s on 16 vCPUs (Intel Xeon).", "PBEsol points that relax a cluster, with the search for lower states, in the DFT code (133 atoms): 491 s on 16 vCPUs (Intel Xeon).", "rev-vdW-DF2 points that relax a cluster, with the search for lower states, in the DFT code (133 atoms): 501 s on 16 vCPUs (Intel Xeon 6975P-C).", "r²SCAN+rVV10 single points of a cluster lifted off its slab, with the search for lower states, in the DFT code (5 atoms): 131 s on 8 vCPUs (AMD EPYC)."]}